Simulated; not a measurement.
{"series": "Adsorption of SiHMe3 on bixbyite Y₂O₃(111)", "what_changes": "how the surface is ended", "about": "These values are gathered from the members' own records, and the series may have further members that aren't given here. A pair of members is compared in the methods that have both. The methods disagree on it if two put it in opposite orders, each by more than any stated margin, and it's otherwise too close to tell if one is within that margin. Signs are counted likewise. A percentage is null where the mean size is within the margin. Agreement between methods doesn't show that they're right.", "quantities": [{"quantity": "adsorption energy, in eV", "methods_and_checks": ["Plane-wave PAW DFT, with one adsorbate in a periodic slab's cell. A learned potential proposed the poses, r²SCAN+rVV10 relaxed the best, and the other functionals took its lowest structure, which they relaxed again on metals and left as it was elsewhere, so another form may be lower in them. Each value is for the lowest structure found in which the adsorbate stays whole, counted from the clean slab and the free adsorbate, and is negative for binding. A member that reacted in every start, or in effect in its lowest structure, is missing. Reactions weren't searched for and no barrier was calculated, so a member with no remark on a lower product may be only metastable too. Members can also differ in their cell, as each one's coverage shows, and unlike surfaces in their slab's thickness and in how fully they're ended."], "members": [{"member": "bare bixbyite Y₂O₃(111)", "note": "0.5 per nm²; H partly bonded to the surface's Y at 2.56 Å; the search also met a lower product of a reaction, at -2.10 eV in r²SCAN+rVV10; its class is unchecked against measurements", "r²SCAN+rVV10": -0.91, "rev-vdW-DF2": -0.78, "RPBE-D3": -0.82, "HSE06-D3": -1.09, "ωB97M-V": -0.95}, {"member": "fluorinated bixbyite Y₂O₃(111), with 3.1 bridging F per nm²", "note": "0.5 per nm²; H partly bonded to the surface's Y at 2.70 Å; its class is unchecked against measurements", "r²SCAN+rVV10": -0.88, "rev-vdW-DF2": -0.75, "RPBE-D3": -0.85, "HSE06-D3": -1.14, "ωB97M-V": -0.9}, {"member": "hydroxylated bixbyite Y₂O₃(111), with 3.1 bridging OH per nm²", "note": "0.5 per nm²; H partly bonded to the surface's Y at 2.84 Å; the search also met a lower product of a reaction, at -1.29 eV in r²SCAN+rVV10; its class is unchecked against measurements", "r²SCAN+rVV10": -0.65, "rev-vdW-DF2": -0.53, "RPBE-D3": -0.68, "HSE06-D3": -0.86, "ωB97M-V": -0.67}], "agreement": {"margin": 0.05, "all methods": {"on_each_member's_sign": {"agree": 3, "disagree": 0}, "on_each_pair's_order": {"agree": 2, "disagree": 0, "too_close_to_tell": 1}}, "rev-vdW-DF2 against r²SCAN+rVV10": {"on_each_member's_sign": {"agree": 3, "disagree": 0}, "on_each_pair's_order": {"agree": 2, "disagree": 0, "too_close_to_tell": 1}, "mean_difference": 0.127, "mean_absolute_difference_as_percent_of_the_mean_size": 15.6, "mean_absolute_difference_in_changes_between_members_as_percent_of_their_mean_size": 3.8}, "RPBE-D3 against r²SCAN+rVV10": {"on_each_member's_sign": {"agree": 3, "disagree": 0}, "on_each_pair's_order": {"agree": 2, "disagree": 0, "too_close_to_tell": 1}, "mean_difference": 0.03, "mean_absolute_difference_as_percent_of_the_mean_size": 6.1, "mean_absolute_difference_in_changes_between_members_as_percent_of_their_mean_size": 46.2}, "HSE06-D3 against r²SCAN+rVV10": {"on_each_member's_sign": {"agree": 3, "disagree": 0}, "on_each_pair's_order": {"agree": 2, "disagree": 0, "too_close_to_tell": 1}, "mean_difference": -0.217, "mean_absolute_difference_as_percent_of_the_mean_size": 26.6, "mean_absolute_difference_in_changes_between_members_as_percent_of_their_mean_size": 30.8}, "ωB97M-V against r²SCAN+rVV10": {"on_each_member's_sign": {"agree": 3, "disagree": 0}, "on_each_pair's_order": {"agree": 2, "disagree": 0, "too_close_to_tell": 1}, "mean_difference": -0.0267, "mean_absolute_difference_as_percent_of_the_mean_size": 3.3, "mean_absolute_difference_in_changes_between_members_as_percent_of_their_mean_size": 7.7}}}]}